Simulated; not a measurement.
{"subject": "a clean grain boundary", "material": "MoSi2 (C11b)", "boundary": "(307)[010] symmetric tilt boundary", "method": "Plane-wave PAW DFT in our DFT code, at 0 K, without vibrations or spin–orbit coupling. The cell is a periodic bicrystal of 102 atoms, with two equivalent boundaries about 13 Å apart. r²SCAN relaxed its atoms (to 0.01 eV/Å, from a shaken start in place of the program's test for saddles) and its third vector, with the other two held at r²SCAN's bulk lattice. The boundary's energy is the bicrystal's excess over the perfect crystal, on the same k-points in the plane. The work of separation is the energy to part one boundary into two faces in the same repeat, so it has no plastic work and no larger reconstruction. The faces are as the cut leaves them, and may keep part of the boundary. r²SCAN relaxed the faces on a coarser mesh, and their energy is on the bicrystal's. The values in PBEsol and RPBE are single points on r²SCAN's structures, scaled evenly to each method's own bulk volume. The bicrystal's mesh has 72 k-points, a Gaussian smearing of 0.15 eV is extrapolated to none, and the smooth cutoff's middle is 450 eV in r²SCAN, 450 eV in PBEsol and 450 eV in RPBE. The search for lower electronic states was on for these energies.", "search": "Potentials only proposed the structures. 1,295 trials, many with annealing, varied the grains' slide and the boundary's number of atoms, in repeats of up to 2 coincidence cells, at the crystal's own composition. Most ran on the learned potential NEP89, and the learned potential PET-MAD ranked the best. The first two searches, which were independent, ended on the same energy. r²SCAN relaxed 4 candidates, and this is the lowest that ended soundly, or the simplest within 0.003 J/m² plus 0.7% of it. The cut is the weakest that the potential found among 95 flat and wavy ones, with the two weakest compared in r²SCAN.", "lab_check": "Our energies of conducting compounds' boundaries have no lab check, as we found no usable measurement.", "our_tests": "These are of samples from all our crystals. Of 62 boundaries searched again, about three times as long and from other seeds, 4 fell by 3 to 5% in energy and no other by over 1%. In 30, grains 1.7 times as thick changed the energy by 1.3% on average (at most 6.5%), and the excess volume by 0.03 Å (10% of its mean). Relaxing 13 again, with no symmetry and the program's own tolerances and test for saddles, left 12 within 0.5%, while one grain of the other transformed. On six, VASP's r²SCAN was within 3% of our DFT code's in the work of separation, and in the energy within 4%, or 0.003 J/m² for a twin of 0.02.", "doubts": ["Its work of separation is an upper bound, as a larger repeat or a further search may find a weaker cut."], "geometry": {"relation": "The upper grain is the lower one turned by 180° about the boundary's normal.", "disorientation_deg": 87, "lower_grain's_directions": {"x": "[010]", "y": "[-703]"}, "r²SCAN_lattice_constants_A": [3.202, 3.202, 7.818], "in_series": ["symmetric tilt about [010], at 93° (the tilt angle, which is 0° on (001))"]}, "boundary_energy_J_m2": {"r²SCAN": 1.71, "PBEsol": 1.695, "RPBE": 1.529}, "r²SCAN_form": {"about": "A bond joins unlike atoms within 3.28 Å, so any between like atoms go uncounted. An atom is disturbed if its nearest shells, of twelve or more atoms, lie, as a root mean square, over a tenth of the shortest bond from their places in either grain. A hole's radius is the distance from its middle to the nearest nucleus. Counts are for one boundary.", "excess_volume_A3_per_A2": 0.16, "repeat_in_coincidence_cells": 1, "repeat's_area_A2": 51.9, "the_boundary's_plane_is": "no mirror or glide plane", "disturbed_atoms_per_nm2": 32.7, "net_bonds_missing_per_nm2": 9.6, "bonds_cut_in_separation_per_nm2": 23.1, "shortest_distances_A": {"bicrystal": {"Mo–Mo": 3.03, "Mo–Si": 2.38, "Si–Si": 2.29}, "bulk": {"Mo–Mo": 3.2, "Mo–Si": 2.6, "Si–Si": 2.58}}, "roomiest_hole's_radius_A": {"bicrystal": 2.1, "bulk": 1.73}}, "r²SCAN_sites": {"about": "The 12 most disturbed of the boundary's unlike sites, and then the bulk's.", "columns": ["element", "height_over_the_boundary_A", "in_each_repeat", "bonds", "shortest_bond_A", "mean_bond_A", "voronoi_volume_A3", "bader_charge_e"], "rows": [["Si", 0.25, 1, 3, 2.58, 2.77, 14.0, -0.12], ["Mo", -0.54, 1, 8, 2.38, 2.48, 12.6, -0.01], ["Mo", -1.94, 1, 8, 2.46, 2.56, 14.1, 0.14], ["Si", 0.87, 1, 6, 2.38, 2.47, 13.6, -0.17], ["Mo", 0.53, 1, 8, 2.48, 2.58, 14.4, 0.22], ["Si", 0.38, 1, 4, 2.46, 2.53, 14.1, -0.09], ["Si", 1.22, 1, 4, 2.42, 2.52, 13.2, 0.0], ["Si", 1.34, 1, 6, 2.57, 2.75, 14.8, -0.15], ["Si", -1.73, 1, 3, 2.51, 2.55, 13.6, 0.11], ["Si", 1.97, 1, 4, 2.5, 2.75, 13.8, -0.09], ["Si", -2.08, 1, 6, 2.57, 2.66, 15.1, -0.18], ["Mo", 1.31, 1, 10, 2.51, 2.6, 13.2, 0.09], ["Mo", "bulk", null, 10, 2.6, 2.61, 13.3, 0.16], ["Si", "bulk", null, 5, 2.6, 2.61, 13.4, -0.08]]}, "r²SCAN_other_forms": [{"repeat_in_coincidence_cells": 1, "boundary_energy_J_m2": 1.914, "excess_volume_A3_per_A2": 0.19}, {"repeat_in_coincidence_cells": 2, "boundary_energy_J_m2": 2.006, "excess_volume_A3_per_A2": 0.22}], "r²SCAN_structure": {"about": "The relaxed bicrystal, in Cartesian Å. One boundary lies at z = 13.28, and the other at about 0.", "cell": [[3.202, 0.0, 0.0], [1.601, 16.221, 0.0], [0.0, 0.0, 26.553]], "atoms": ["Si 2.40 14.42 0.25", "Si 4.00 12.07 0.38", "Mo 2.40 10.08 0.53", "Si 4.00 8.22 0.87", "Si 2.40 5.50 1.22", "Mo 0.80 3.57 1.31", "Si 2.40 1.56 1.34", "Si 2.40 15.94 1.97", "Mo 4.00 13.87 2.20", "Si 2.40 11.87 2.34", "Si 4.00 9.87 2.59", "Mo 2.40 7.66 2.76", "Si 0.80 5.59 3.15", "Si 2.40 3.49 3.37", "Mo 0.80 1.52 3.69", "Si 4.00 15.73 3.99", "Si 2.40 13.68 4.22", "Mo 4.00 11.63 4.44", "Si 2.40 9.59 4.66", "Si 0.80 7.53 4.87", "Mo 2.40 5.48 5.15", "Si 0.80 3.43 5.46", "Si 2.40 1.38 5.72", "Mo 2.40 15.56 6.02", "Si 4.00 13.53 6.28", "Si 2.40 11.46 6.48", "Mo 4.00 9.42 6.70", "Si 2.40 7.37 6.99", "Si 0.80 5.31 7.23", "Mo 2.40 3.27 7.50", "Si 0.80 1.23 7.78", "Si 4.00 15.39 8.07", "Mo 2.40 13.36 8.33", "Si 4.00 11.32 8.56", "Si 2.40 9.25 8.76", "Mo 0.80 7.21 9.02", "Si 2.40 5.19 9.31", "Si 0.80 3.11 9.55", "Mo 2.40 1.07 9.81", "Si 2.40 15.24 10.19", "Si 4.00 13.20 10.41", "Mo 2.40 11.18 10.57", "Si 4.00 9.07 10.79", "Si 2.40 7.01 11.19", "Mo 0.80 4.96 11.34", "Si 2.40 3.03 11.54", "Si 0.80 0.86 11.84", "Mo 4.00 15.12 12.32", "Si 2.40 13.07 12.50", "Si 4.00 11.00 12.59", "Mo 2.40 9.06 12.74", "Si 2.40 1.80 13.53", "Si 0.80 4.15 13.66", "Mo 2.40 6.14 13.80", "Si 0.80 8.00 14.15", "Si 2.40 10.72 14.50", "Mo 4.00 12.65 14.58", "Si 2.40 14.66 14.62", "Si 2.40 0.28 15.24", "Mo 0.80 2.35 15.48", "Si 2.40 4.35 15.62", "Si 0.80 6.35 15.86", "Mo 2.40 8.56 16.04", "Si 4.00 10.63 16.42", "Si 2.40 12.73 16.65", "Mo 4.00 14.70 16.97", "Si 0.80 0.49 17.26", "Si 2.40 2.54 17.50", "Mo 0.80 4.59 17.71", "Si 2.40 6.63 17.94", "Si 4.00 8.70 18.15", "Mo 2.40 10.74 18.42", "Si 4.00 12.79 18.74", "Si 2.40 14.84 18.99", "Mo 2.40 0.66 19.30", "Si 0.80 2.69 19.56", "Si 2.40 4.76 19.76", "Mo 0.80 6.80 19.97", "Si 2.40 8.85 20.26", "Si 4.00 10.91 20.51", "Mo 2.40 12.95 20.77", "Si 4.00 14.99 21.06", "Si 0.80 0.83 21.34", "Mo 2.40 2.86 21.61", "Si 0.80 4.90 21.83", "Si 2.40 6.97 22.04", "Mo 4.00 9.01 22.29", "Si 2.40 11.03 22.59", "Si 4.00 13.11 22.83", "Mo 2.40 15.15 23.09", "Si 2.40 0.98 23.46", "Si 0.80 3.02 23.69", "Mo 2.40 5.04 23.85", "Si 0.80 7.15 24.07", "Si 2.40 9.21 24.47", "Mo 4.00 11.26 24.62", "Si 2.40 13.19 24.82", "Si 4.00 15.36 25.11", "Mo 0.80 1.10 25.59", "Si 2.40 3.15 25.78", "Si 0.80 5.22 25.86", "Mo 2.40 7.16 26.01"]}, "notes_on_the_results": {"doubts": ["In r²SCAN the cleaved cell is spin-polarised."]}, "run_times": ["search for the boundary's low forms, on the learned potential NEP89 (in LAMMPS) and the learned potential PET-MAD, 2 runs: 1,205 to 1,273 s each on 16 vCPUs (AMD EPYC).", "r²SCAN relaxation of the bulk, in our DFT code (3 atoms): 138 s on 16 vCPUs (AMD EPYC).", "r²SCAN relaxation of one form of the boundary, with single points of it and of the perfect crystal, in our DFT code, 3 runs (102 atoms): 282 to 344 s each on 16 vCPUs (AMD EPYC).", "r²SCAN relaxation of one form of the boundary, with single points of it and of the perfect crystal, in our DFT code (210 atoms): 421 s on 32 vCPUs (AMD EPYC).", "r²SCAN single points of the bicrystal and the perfect crystal, in our DFT code, 3 runs (102 to 210 atoms): 672 to 1,624 s each on 32 vCPUs (AMD EPYC).", "search for the weakest cut, on the learned potential PET-MAD (102 atoms): 158 s on 16 vCPUs (AMD EPYC).", "r²SCAN relaxation and single point of the cleaved cell, in our DFT code, 2 runs (102 atoms): 985 to 1,523 s each on 32 vCPUs (AMD EPYC).", "PBEsol relaxation of the bulk, in our DFT code (3 atoms): 99 s on 16 vCPUs (AMD EPYC).", "PBEsol single points of the bicrystal and the perfect crystal, in our DFT code (102 atoms): 1,128 s on 16 vCPUs (AMD EPYC).", "PBEsol single point of the cleaved cell, in our DFT code (102 atoms): 252 s on 32 vCPUs (AMD EPYC).", "RPBE relaxation of the bulk, in our DFT code (3 atoms): 151 s on 16 vCPUs (AMD EPYC).", "RPBE single points of the bicrystal and the perfect crystal, in our DFT code (102 atoms): 786 s on 16 vCPUs (AMD EPYC).", "RPBE single point of the cleaved cell, in our DFT code (102 atoms): 472 s on 32 vCPUs (Intel Xeon)."]}